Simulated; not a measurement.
{"series": "Adsorption of the fluorocarbons on hydroxylated monoclinic HfO₂(-111), with 2.3 terminal OH, 2.3 bridging OH and 2.3 H₂O per nm²", "what_changes": "the carbon frame", "about": "These values are gathered from the members' own records, and the series may have further members that aren't given here. A pair of members is compared in the methods that have both. The methods disagree on it if two put it in opposite orders, each by more than any stated margin, and it's otherwise too close to tell if one is within that margin. Signs are counted likewise. A percentage is null where the mean size is within the margin. Agreement between methods doesn't show that they're right.", "quantities": [{"quantity": "adsorption energy, in eV", "methods_and_checks": ["Plane-wave PAW DFT, with one adsorbate in a periodic slab's cell. A learned potential proposed the poses, r²SCAN+rVV10 relaxed the best, and the other functionals took its lowest structure, which they relaxed again on metals and left as it was elsewhere, so another form may be lower in them. Each value is for the lowest structure found in which the adsorbate stays whole, counted from the clean slab and the free adsorbate, and is negative for binding. A member that reacted in every start, or in effect in its lowest structure, is missing. Reactions weren't searched for and no barrier was calculated, so a member with no remark on a lower product may be only metastable too. Members can also differ in their cell, as each one's coverage shows, and unlike surfaces in their slab's thickness and in how fully they're ended."], "members": [{"member": "CF4", "note": "0.8 per nm²; F partly bonded to the surface's Hf at 2.82 Å; its class is unchecked against measurements", "r²SCAN+rVV10": -0.34, "rev-vdW-DF2": -0.19, "RPBE-D3": -0.12, "HSE06-D3": -0.22, "ωB97M-V": -0.32}, {"member": "C4F6", "note": "0.8 per nm²; F bonded to the surface's Hf at 2.61 Å; the search also met a lower product of a reaction, at -2.47 eV in r²SCAN+rVV10; its class is unchecked against measurements", "r²SCAN+rVV10": -0.76, "rev-vdW-DF2": -0.49, "RPBE-D3": -0.38, "HSE06-D3": -0.6, "ωB97M-V": -0.73}, {"member": "C4F8", "note": "0.8 per nm²; F bonded to the surface's Hf at 2.69 Å; its class is unchecked against measurements", "r²SCAN+rVV10": -0.56, "rev-vdW-DF2": -0.33, "RPBE-D3": -0.21, "HSE06-D3": -0.39, "ωB97M-V": -0.55}], "agreement": {"margin": 0.05, "all methods": {"on_each_member's_sign": {"agree": 3, "disagree": 0}, "on_each_pair's_order": {"agree": 3, "disagree": 0}}, "rev-vdW-DF2 against r²SCAN+rVV10": {"on_each_member's_sign": {"agree": 3, "disagree": 0}, "on_each_pair's_order": {"agree": 3, "disagree": 0}, "mean_difference": 0.217, "mean_absolute_difference_as_percent_of_the_mean_size": 39.2, "mean_absolute_difference_in_changes_between_members_as_percent_of_their_mean_size": 28.6}, "RPBE-D3 against r²SCAN+rVV10": {"on_each_member's_sign": {"agree": 3, "disagree": 0}, "on_each_pair's_order": {"agree": 3, "disagree": 0}, "mean_difference": 0.317, "mean_absolute_difference_as_percent_of_the_mean_size": 57.2, "mean_absolute_difference_in_changes_between_members_as_percent_of_their_mean_size": 38.1}, "HSE06-D3 against r²SCAN+rVV10": {"on_each_member's_sign": {"agree": 3, "disagree": 0}, "on_each_pair's_order": {"agree": 3, "disagree": 0}, "mean_difference": 0.15, "mean_absolute_difference_as_percent_of_the_mean_size": 27.1, "mean_absolute_difference_in_changes_between_members_as_percent_of_their_mean_size": 11.9}, "ωB97M-V against r²SCAN+rVV10": {"on_each_member's_sign": {"agree": 3, "disagree": 0}, "on_each_pair's_order": {"agree": 3, "disagree": 0}, "mean_difference": 0.02, "mean_absolute_difference_as_percent_of_the_mean_size": 3.6, "mean_absolute_difference_in_changes_between_members_as_percent_of_their_mean_size": 4.8}}}]}